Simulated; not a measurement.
{"formula": "Ra3Os2O9", "space_group": "R-3m", "property": "magnetic ordering temperature, exchange couplings and magnons", "method": {"name": "r²SCAN linear response, with a classical Monte Carlo", "program": "The DFT code and UppASD 6.0.2", "known_error": "On insulators it came within a fifth of the measured ordering temperature for 10 of 16 in our first test, but within a quarter for only 3 of 11 in a second, where it gave 0.5 to 5 times the measured one."}, "notes": ["These values belong to the calculated collinear order, which may well not be the real one, and another order would have others.", "The spins are turned slightly, with all the electrons free to relax, and the energy is mapped on E = −Σ J e·e over pairs of unit vectors, so a positive J favours parallel spins.", "The response is on a k-mesh of 72 points, with 292 empty bands and a smearing of 0.05 eV.", "The model leaves out anisotropy, which can hold a collinear order against a small gain.", "The Curie–Weiss temperature is much rougher than an ordering temperature, and can have the wrong sign where couplings compete.", "A coupling's neighbours are the number of such pairs that an atom of its first site has, on average.", "With the same couplings, quantum spins S would have mean-field and Curie–Weiss temperatures (S + 1)/S times as large as these classical ones.", "An element's sites are numbered as they come in the structure.", "The values leave out spin–orbit coupling.", "The remaining notes are on the crystal's structure and ground state.", "Nearly all the compounds of Ra from which the hull is built are copies of like elements' compounds, so a missing competing phase is likelier than usual.", "The ground state's band edges weren't searched for again with spin–orbit coupling, so its gap with that may be too wide. The ground state's two gaps alone don't show whether spin–orbit coupling has inverted the bands.", "The magnetic orders were compared without spin–orbit coupling, which is strong on Os, and can change which is lowest.", "r²SCAN can choose the wrong magnetic order, or give one to a crystal that really has none."], "caution": "Some of these results are doubtful; see the notes after them.", "values": {"neel_temperature_K": null, "mean_field_temperature_K": null, "curie_weiss_temperature_K": -228, "model_keeps_the_order": false, "magnon_bandwidth_meV": null, "mean_spins_with_what_they_induce_μB": {"Os": 1.55}, "chief_couplings": [{"pair": "Os–Os", "distance_Å": 4.11, "neighbours": 2, "spins": "opposed", "J_meV": -24.3}, {"pair": "Os–Os", "distance_Å": 4.11, "neighbours": 1, "spins": "parallel", "J_meV": 16.0}, {"pair": "Os–Os", "distance_Å": 4.7, "neighbours": 1, "spins": "opposed", "J_meV": 3.1}, {"pair": "Os–Os", "distance_Å": 5.8, "neighbours": 4, "spins": "opposed", "J_meV": -3.5}, {"pair": "Os–Os", "distance_Å": 5.8, "neighbours": 2, "spins": "parallel", "J_meV": 0.0}, {"pair": "Os–Os", "distance_Å": 7.11, "neighbours": 2, "spins": "parallel", "J_meV": -1.0}, {"pair": "Os–Os", "distance_Å": 7.11, "neighbours": 1, "spins": "parallel", "J_meV": 0.6}, {"pair": "Os–Os", "distance_Å": 7.84, "neighbours": 2, "spins": "opposed", "J_meV": -2.1}, {"pair": "Os–Os", "distance_Å": 7.84, "neighbours": 4, "spins": "parallel", "J_meV": -0.3}, {"pair": "Os–Os", "distance_Å": 9.18, "neighbours": 2, "spins": "opposed", "J_meV": -4.2}, {"pair": "Os–Os", "distance_Å": 9.18, "neighbours": 4, "spins": "half opposed", "J_meV": -0.5}]}, "structure": {"cell": {"a": 5.805, "c": 21.25}, "sites": [["Ra", "3a", 0, 0, 0], ["Ra", "6c", 0, 0, 0.2122], ["Os", "6c", 0, 0, 0.3894], ["O", "9e", 0.5, 0, 0], ["O", "18h", 0.1547, 0.8453, 0.5643]], "relaxed_in": "r²SCAN", "starting_structure": "a guess, made by putting other elements into another crystal's structure, with its cell estimated from like compounds, by learned potentials and a fit to DFT's volumes"}, "ground_state": {"method": "r²SCAN", "program": "dft", "energy_above_hull_meV_per_atom": 0, "magnetic_order": "antiferromagnetic"}, "notes_on_the_results": {"notes": ["With all its spins parallel, the crystal lies 101 meV per spin above this order in r²SCAN, which is far more than in the model. So its spins don't follow the model, and none of these values can be relied on.", "In this calculation it has a gap of only 0.08 eV. That is judged on a k-mesh, between whose points so narrow a gap may close. The moment on O2 (0.17 μB) counts as induced, and not as a spin.", "All of one atom's couplings add up to: Os +81.9 meV. In such a sum each counts as positive where it favours this order. The model fades them out between 7 and 14 Å, and each sum is of the faded ones, though the chief couplings are given whole. Pairs that the crystal's symmetry relates have different couplings in this order, which no Heisenberg model on a rigid lattice would give. One cause may be that the order strains the cell, so that the pairs' lengths differ from those listed by up to 0.14 Å. The couplings are therefore averaged, and then add up to: Os +12.3 meV. In the model, parallel spins lie 36 meV per spin above this order, with the structure held.", "Cooled in UppASD, the model ends in another collinear order, 11 meV per spin below this order. That gain is 64.8% of the cooled state's energy. In that state the Os–Os pairs at 4.11 Å that are parallel in this order have a mean cosine of −1.00, and the Os–Os pairs at 5.80 Å that are opposed in this order have a mean cosine of +1.00. That is for the averaged couplings. With those that were calculated, a small turn lowers this order's energy.", "In a classical Monte Carlo (UppASD) the cooled state orders at 90 K, against 136 K in mean field. Since that state isn't the collinear order that was calculated, neither of its temperatures is given as a value. Couplings from small turns may not hold so far from the calculated order, so they suggest only that turning some spins would lower it. The order's stiffness depends on distant couplings, which fade out of the model between 7 and 14 Å, so the Monte Carlo's figure is rough.", "The remaining notes are on the crystal's structure and ground state.", "In its magnetic order, a distortion strains the crystal by up to 1.4% and shifts atoms by up to 0.04 Å, which is averaged out in the structure that is given.", "Without a U, the gap in r²SCAN of a compound with moments on an open d shell can be several times too narrow."]}, "run_times": {"this_property": ["r²SCAN single point (28 atoms, 36 k-points, spin-polarised, light settings): 25 s on 16 vCPUs (Intel Xeon).", "r²SCAN single point with exchange couplings (28 atoms, 72 k-points, spin-polarised): 22 min on 16 vCPUs (Intel Xeon).", "UppASD, classical Heisenberg Monte Carlo temperature scan with the model's ground state (4 spins and 216 couplings per cell, supercells of some thousands of spins): 48 s on 16 vCPUs (AMD EPYC).", "Together these used 6.1 vCPU-hours."]}}